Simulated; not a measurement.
{"formula": "Ga2PoSe4", "space_group": "I4/m", "property": "band gap", "method": {"name": "HSE06, without phonons or spin–orbit coupling, but for the values that name the coupling", "program": "dft", "known_error": "In our tests on 150 semiconductors to which it gave 1 to 4 eV, HSE06 missed the measured gap by 0.3 eV on average, and was up to about 1 eV too narrow in ionic ones."}, "notes": ["HSE06's band edges were sought on its k-mesh, at points where the ground state's bands lie at or near their edges, and where its own levels pointed to a narrower gap. So a place that symmetry doesn't fix is usually taken from those bands, and is only rough.", "The change that spin–orbit coupling makes to the gap is from HSE06 made self-consistent with it.", "In our tests on 16 gaps under 4 eV, HSE06 with the coupling was 0.2 eV narrower than measured on average, and it can be 1 eV narrower in an ionic crystal.", "Coordinates of k are in the reciprocal axes of the conventional cell.", "The remaining notes are on the crystal's structure and ground state.", "Nearly all the compounds of Po from which the hull is built are copies of like elements' compounds, so a missing competing phase is likelier than usual."], "values": {"band_gap_eV": 2.1, "gap_type": "indirect", "valence_top_at": "near k = (0, 0, 0.5)", "conduction_bottom_at": "near k = (0.27, 0.16, 0)", "least_direct_gap_eV": 2.48, "least_direct_gap_at": "near k = (0, 0, 0.53)", "band_gap_with_spin_orbit_eV": 2.22, "least_direct_gap_with_spin_orbit_eV": 2.62}, "structure": {"cell": {"a": 7.609, "c": 6.396}, "sites": [["Ga", "4d", 0, 0.5, 0.25], ["Po", "2a", 0, 0, 0], ["Se", "8h", 0.1765, 0.3368, 0]], "relaxed_in": "r²SCAN+rVV10", "starting_structure": "a guess, made by putting other elements into another crystal's structure, with its cell estimated from like compounds, by learned potentials and a fit to DFT's volumes"}, "ground_state": {"method": "r²SCAN+rVV10", "program": "dft", "energy_above_hull_meV_per_atom": 0, "band_gap_eV": 1.65, "band_gap_with_spin_orbit_eV": 1.69, "magnetic_order": "none"}, "run_times": {"this_property": ["HSE06 single point with band energies, 2 runs (7 atoms): 20 s (3×3×3 k-mesh, bands at 4 k-points) and 38 s (45 k-points, bands at 11 k-points) on 16 vCPUs (Intel Xeon).", "HSE06+SOC single point with band energies (7 atoms, 3×3×3 k-mesh, bands at 4 k-points): 3.0 min on 16 vCPUs (Intel Xeon).", "Together these used 63 vCPU-minutes."]}}